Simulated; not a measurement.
{"material": "P4₂/mnm GeO₂(100) on P-3m1 TiS₂(0001)", "family": "junctions of semiconductors and insulators", "design": {"substrate": "TiS2", "film": "GeO2", "fit": 1}, "method": "One abrupt interface between two stoichiometric slabs in vacuum, at 0 K, with the film strained to the substrate. Indices are on the axes of each space group's standard setting. Each crystal was relaxed beforehand in r²SCAN+rVV10 in VASP. The learned potential PET-MAD ranked its faces and endings, and with D3 chose the arrangement, and but for magnetic metals and some other magnets set the film's thinning and inner displacements and each slab's far face, which DFT holds as they are. r²SCAN+rVV10 in our DFT code (PAW, 480 eV, dipole correction) relaxed up to 6 Å on each side of the interface, and the same atoms of each slab alone, for up to three pairs of endings. The values are those of the pair with the highest work of separation less the cost of its two cuts, which is the potential's less what the bare slabs gain in DFT. Band edges are those of the unstrained bulk crystals in HSE06, plus any spin–orbit shift from r²SCAN in VASP, lined up by the atoms' potentials in each slab's middle, and followed to the interface along any field there.", "check_against_measurements": {"summary": "The valence offsets were compared with published measurements on 103 pairs, whatever face was measured, and the conduction offsets on 40, many of them derived from measured gaps. They were 0.91 and 0.93 eV off (root mean square). Half of the valence offsets were within 0.38 eV, but 19 missed by over 1 eV, and the worst by 3.9 eV. Sorted afterwards, those with a face that is said to be made neutral by a partly filled plane, or with a warning of a field, did no better than predicting no change, and those with a gap of over 6 eV were about 1.2 eV off. The work and the dipole are unchecked. About a fifth of the library was added after this comparison: most of its magnets, ordered alloys and semimetals, every crystal of over 24 atoms, and those with Pr, Nd or a noble gas.", "properties": {"valence offset": {"bar": "missed, with a mean error in a change of 0.92 eV, against a bar of 0.35 and 1.76 for predicting no change", "least_change_taken_as_resolved": "0.95 eV"}, "conduction offset": {"bar": "missed, with a mean error in a change of 0.70 eV, against a bar of 0.35 and 1.42 for predicting no change", "least_change_taken_as_resolved": "0.95 eV"}}}, "warnings": ["Nothing tests how far the two crystals would react in time, or whether this interface could be grown. Other faces, endings or oxygen contents can give very different values."], "substrate": {"formula": "TiS2", "space_group": "P-3m1", "lattice_lengths_A": [3.412, 3.412, 5.724], "face": "(0001)", "cells_in_the_ending": 1, "outer_planes_before_relaxing": "S, Ti at 1.4 Å, S at 2.8 Å", "on_the_relaxed_bare_face": "each element's outermost atom lies at a depth of 0.0 Å for S and 1.4 Å for Ti", "hse06_gap_eV": 0.61, "r2scan_rvv10_gap_without_spin_orbit_coupling_eV": 0.12, "spin_orbit_coupling_included": false, "bare_ionisation_energy_eV": 6.28, "bare_electron_affinity_eV": 5.67}, "film": {"formula": "GeO2", "space_group": "P4_2/mnm", "lattice_lengths_A": [4.4, 4.4, 2.875], "face": "(100)", "cells_in_the_ending": 1, "outer_planes_before_relaxing": "O, Ge at 0.9 Å, O at 1.7 Å, O at 2.2 Å", "on_the_relaxed_bare_face": "each element's outermost atom lies at a depth of 0.0 Å for O and 1.0 Å for Ge", "note": "The lattice lengths are the unstrained crystal's, and the bare levels the strained film's.", "hse06_gap_eV": 3.75, "r2scan_rvv10_gap_without_spin_orbit_coupling_eV": 2.51, "spin_orbit_coupling_included": true, "bare_ionisation_energy_eV": 9.47, "bare_electron_affinity_eV": 5.72}, "fit": "4 cells of GeO₂(100) on 5 of TiS₂(0001), with [001] along [1-100], in 50.4 Å² and 156 atoms; the film is strained by +2.8% and −3.0% in the plane and +0.2% along its normal", "values": {"valence_offset_eV": -2.95, "conduction_offset_eV": 0.19, "work_of_separation_J_per_m2": 0.3, "shortest_distance_across_A": 3.09, "interface_dipole_eV": 0.24, "alignment": "straddling (type I), with the lower conduction edge in TiS₂ and the higher valence edge in TiS₂"}, "standard_errors": {}, "definitions": {"valence_offset_eV": "The film's valence edge less the substrate's.", "conduction_offset_eV": "The film's conduction edge less the substrate's.", "work_of_separation_J_per_m2": "The energy to part the interface into two relaxed slabs, with the film still strained.", "shortest_distance_across_A": "The shortest distance between an atom of the substrate and one of the film.", "interface_dipole_eV": "How far joining raises the film's levels against the substrate's, from where a common vacuum level puts them."}, "search": ["the learned potential PET-MAD, with D3's dispersion, relaxed 32 placings, and has a work of separation of 0.31 J/m² for this one", "TiS₂ ends, before relaxing and in one cell of its face, in S, Ti at 1.4 Å, S at 2.8 Å", "GeO₂ ends, before relaxing and in one cell of its face, in O, Ge at 0.9 Å, O at 1.7 Å, O at 2.2 Å"], "other_endings": [], "bonding": "shortest distance across 3.09 Å (O–S, the film's atom first); contacts within 1.17 times their covalent radii and 0.7 Å of both atoms' shortest: none", "structure": {"cell_A": [[0.0, 5.91, 0.0], [-8.53, -2.955, 0.0], [0.0, 0.0, 53.76]], "symbols": "S Ti S S Ti S S Ti S S Ti S S Ti S S Ti S S Ti S S Ti S S Ti S S Ti S S Ti S S Ti S S Ti S S Ti S S Ti S S Ti S S Ti S S Ti S S Ti S S Ti S O Ge O O Ge O O Ge O O Ge O O Ge O O Ge O O Ge O O Ge O O Ge O O Ge O O Ge O O Ge O O Ge O O Ge O O Ge O O Ge O O Ge O O Ge O O Ge O O Ge O O Ge O O Ge O O Ge O O Ge O O Ge O O Ge O O Ge O O Ge O O Ge O O Ge O O Ge O O Ge O", "substrate_atoms": 60, "positions_from_the_learned_potential_A": [[-5.12, 0.98, 6.84], [-6.83, -0.01, 8.25], [-6.83, 1.97, 9.65], [-5.12, 0.98, 12.56], [-6.82, 0.0, 13.97], [-6.82, 1.97, 15.38], [-5.12, 0.98, 18.29], [-6.82, 0.0, 19.69], [-6.82, 1.97, 21.1], [-5.12, 1.01, 24.01], [-6.83, 0.02, 25.42], [-6.83, 2.0, 26.81], [-1.71, 0.98, 6.84], [-3.42, -0.01, 8.25], [-3.41, 1.97, 9.65], [-1.71, 0.98, 12.56], [-3.41, 0.0, 13.97], [-3.41, 1.97, 15.38], [-1.71, 0.98, 18.29], [-3.41, 0.0, 19.69], [-3.41, 1.97, 21.1], [-1.71, 1.01, 24.01], [-3.42, 0.02, 25.42], [-3.42, 2.0, 26.8], [-3.41, 3.93, 6.84], [-5.12, 2.94, 8.25], [-5.12, -0.99, 9.65], [-3.41, 3.94, 12.56], [-5.12, 2.96, 13.97], [-5.12, -0.98, 15.38], [-3.41, 3.94, 18.29], [-5.12, 2.96, 19.69], [-5.12, -0.98, 21.1], [-3.42, 3.97, 24.0], [-5.12, 2.98, 25.41], [-5.12, -0.96, 26.83], [-6.83, -1.98, 6.84], [-0.0, 5.9, 8.25], [-0.0, 1.97, 9.65], [-6.82, -1.97, 12.56], [0.0, 0.0, 13.97], [-8.53, -0.98, 15.38], [-6.82, -1.97, 18.29], [0.0, 0.0, 19.69], [-8.53, -0.98, 21.1], [-6.83, -1.94, 24.01], [-0.01, 0.02, 25.42], [-0.01, 2.0, 26.81], [-0.0, 3.93, 6.84], [-1.71, 2.94, 8.25], [-1.71, 4.92, 9.65], [-0.0, 3.94, 12.56], [-1.71, 2.96, 13.97], [-1.71, 4.93, 15.38], [-0.0, 3.94, 18.29], [-1.71, 2.96, 19.69], [-1.71, 4.93, 21.1], [-0.01, 3.97, 24.01], [-1.71, 2.97, 25.42], [-1.71, 4.95, 26.83], [-5.65, -0.92, 46.92], [-5.12, 3.51, 45.97], [-4.05, -0.92, 45.19], [-6.26, 3.51, 44.55], [-7.17, -0.92, 43.75], [-3.76, 3.51, 42.92], [-5.89, -0.92, 42.38], [-5.04, 3.51, 41.54], [-4.2, -0.92, 40.69], [-6.33, 3.52, 40.19], [-7.17, -0.92, 39.34], [-3.75, 3.51, 38.49], [-5.88, -0.92, 37.99], [-5.04, 3.51, 37.13], [-4.2, -0.92, 36.28], [-6.33, 3.52, 35.78], [-7.17, -0.92, 34.93], [-3.76, 3.51, 34.09], [-5.89, -0.92, 33.55], [-5.04, 3.51, 32.73], [-4.13, -0.92, 31.92], [-6.18, 3.51, 31.27], [-7.25, -0.93, 30.51], [-3.5, 3.5, 29.54], [-1.38, 4.99, 46.92], [-0.86, 3.51, 45.97], [-8.32, 2.04, 45.19], [-1.99, 3.51, 44.55], [-2.9, -0.92, 43.75], [-8.02, 0.56, 42.92], [-1.63, 4.99, 42.38], [-0.77, 3.51, 41.54], [-8.47, 2.04, 40.69], [-2.07, 3.52, 40.19], [-2.91, -0.92, 39.34], [-8.01, 0.55, 38.49], [-1.61, 4.99, 37.99], [-0.77, 3.51, 37.13], [-8.47, 2.04, 36.28], [-2.07, 3.52, 35.78], [-2.91, -0.92, 34.93], [-8.02, 0.56, 34.09], [-1.63, 4.99, 33.55], [-0.77, 3.51, 32.73], [-8.39, 2.04, 31.92], [-1.91, 3.51, 31.27], [-2.99, -0.93, 30.51], [-7.78, 0.55, 29.55], [-5.65, 2.03, 46.92], [-5.12, 0.55, 45.97], [-4.05, 2.04, 45.19], [-6.26, 0.56, 44.55], [-7.17, 2.03, 43.75], [-3.76, 0.56, 42.92], [-5.89, 2.04, 42.38], [-5.04, 0.56, 41.54], [-4.2, 2.04, 40.69], [-6.33, 0.56, 40.19], [-7.17, 2.03, 39.34], [-3.75, 0.55, 38.49], [-5.88, 2.03, 37.99], [-5.04, 0.56, 37.13], [-4.2, 2.04, 36.28], [-6.33, 0.56, 35.78], [-7.17, 2.03, 34.93], [-3.76, 0.56, 34.09], [-5.89, 2.03, 33.55], [-5.04, 0.56, 32.73], [-4.13, 2.03, 31.92], [-6.18, 0.56, 31.27], [-7.25, 2.03, 30.51], [-3.51, 0.55, 29.55], [-1.38, 2.03, 46.92], [-0.86, 0.55, 45.97], [-8.32, -0.92, 45.19], [-1.99, 0.56, 44.55], [-2.9, 2.03, 43.75], [-8.02, -2.4, 42.92], [-1.63, 2.04, 42.38], [-0.77, 0.56, 41.54], [-8.47, -0.92, 40.69], [-2.07, 0.56, 40.19], [-2.91, 2.03, 39.34], [-8.01, -2.4, 38.49], [-1.61, 2.03, 37.99], [-0.77, 0.56, 37.13], [-8.47, -0.92, 36.28], [-2.07, 0.56, 35.78], [-2.91, 2.03, 34.93], [-8.02, -2.4, 34.09], [-1.63, 2.04, 33.55], [-0.77, 0.56, 32.73], [-8.39, -0.92, 31.92], [-1.91, 0.56, 31.28], [-2.99, 2.03, 30.51], [-7.77, -2.41, 29.54]], "relaxed_positions_A": [[-5.12, 0.98, 6.84], [-6.83, -0.01, 8.25], [-6.83, 1.97, 9.65], [-5.12, 0.98, 12.56], [-6.82, 0.0, 13.97], [-6.82, 1.97, 15.38], [-5.12, 0.98, 18.29], [-6.82, 0.0, 19.69], [-6.82, 1.97, 21.1], [-5.13, 1.0, 24.03], [-6.83, 0.01, 25.43], [-6.82, 1.99, 26.83], [-1.71, 0.98, 6.84], [-3.42, -0.01, 8.25], [-3.41, 1.97, 9.65], [-1.71, 0.98, 12.56], [-3.41, 0.0, 13.97], [-3.41, 1.97, 15.38], [-1.71, 0.98, 18.29], [-3.41, 0.0, 19.69], [-3.41, 1.97, 21.1], [-1.71, 1.0, 24.03], [-3.42, 0.02, 25.44], [-3.42, 1.99, 26.81], [-3.41, 3.93, 6.84], [-5.12, 2.94, 8.25], [-5.12, -0.99, 9.65], [-3.41, 3.94, 12.56], [-5.12, 2.96, 13.97], [-5.12, -0.98, 15.38], [-3.41, 3.94, 18.29], [-5.12, 2.96, 19.69], [-5.12, -0.98, 21.1], [-3.42, 3.96, 24.03], [-5.12, 2.97, 25.43], [-5.13, -0.97, 26.85], [-6.83, -1.98, 6.84], [-0.0, 5.9, 8.25], [-0.0, 1.97, 9.65], [-6.82, -1.97, 12.56], [0.0, 0.0, 13.97], [-8.53, -0.98, 15.38], [-6.82, -1.97, 18.29], [0.0, 0.0, 19.69], [-8.53, -0.98, 21.1], [-6.83, -1.95, 24.03], [-0.01, 0.02, 25.44], [-0.01, 1.99, 26.83], [-0.0, 3.93, 6.84], [-1.71, 2.94, 8.25], [-1.71, 4.92, 9.65], [0.0, 3.94, 12.56], [-1.71, 2.96, 13.97], [-1.71, 4.93, 15.38], [0.0, 3.94, 18.29], [-1.71, 2.96, 19.69], [-1.71, 4.93, 21.1], [-0.01, 3.96, 24.03], [-1.71, 2.97, 25.43], [-1.71, 4.94, 26.86], [-5.64, -0.93, 46.9], [-5.12, 3.5, 45.95], [-4.04, -0.92, 45.17], [-6.25, 3.51, 44.53], [-7.16, -0.92, 43.73], [-3.75, 3.51, 42.9], [-5.89, -0.92, 42.36], [-5.03, 3.51, 41.53], [-4.19, -0.92, 40.68], [-6.33, 3.51, 40.17], [-7.17, -0.92, 39.32], [-3.74, 3.51, 38.47], [-5.87, -0.93, 37.97], [-5.03, 3.51, 37.12], [-4.19, -0.92, 36.27], [-6.33, 3.51, 35.76], [-7.17, -0.92, 34.91], [-3.75, 3.51, 34.08], [-5.89, -0.92, 33.54], [-5.03, 3.51, 32.71], [-4.12, -0.92, 31.91], [-6.18, 3.51, 31.26], [-7.25, -0.92, 30.49], [-3.53, 3.51, 29.55], [-1.37, 4.98, 46.9], [-0.85, 3.5, 45.95], [-8.31, 2.03, 45.17], [-1.99, 3.51, 44.53], [-2.9, -0.92, 43.73], [-8.02, 0.55, 42.9], [-1.62, 4.99, 42.36], [-0.77, 3.51, 41.53], [-8.46, 2.04, 40.68], [-2.06, 3.51, 40.17], [-2.9, -0.92, 39.32], [-8.01, 0.55, 38.47], [-1.61, 4.98, 37.97], [-0.77, 3.51, 37.12], [-8.46, 2.04, 36.27], [-2.06, 3.51, 35.76], [-2.9, -0.92, 34.91], [-8.02, 0.55, 34.08], [-1.62, 4.99, 33.54], [-0.77, 3.51, 32.71], [-8.38, 2.03, 31.91], [-1.91, 3.51, 31.26], [-2.99, -0.92, 30.49], [-7.8, 0.55, 29.55], [-5.64, 2.03, 46.9], [-5.12, 0.55, 45.95], [-4.04, 2.03, 45.17], [-6.25, 0.55, 44.53], [-7.16, 2.03, 43.73], [-3.75, 0.55, 42.9], [-5.89, 2.03, 42.36], [-5.03, 0.55, 41.53], [-4.19, 2.04, 40.68], [-6.33, 0.56, 40.17], [-7.17, 2.03, 39.32], [-3.74, 0.55, 38.47], [-5.87, 2.03, 37.97], [-5.03, 0.55, 37.12], [-4.19, 2.04, 36.27], [-6.33, 0.56, 35.76], [-7.17, 2.03, 34.91], [-3.76, 0.55, 34.08], [-5.89, 2.03, 33.54], [-5.03, 0.55, 32.71], [-4.12, 2.03, 31.91], [-6.18, 0.55, 31.26], [-7.25, 2.03, 30.49], [-3.53, 0.55, 29.55], [-1.37, 2.03, 46.9], [-0.85, 0.55, 45.95], [-8.31, -0.92, 45.17], [-1.99, 0.55, 44.53], [-2.9, 2.03, 43.73], [-8.02, -2.4, 42.9], [-1.62, 2.03, 42.36], [-0.77, 0.55, 41.53], [-8.46, -0.92, 40.68], [-2.06, 0.56, 40.17], [-2.9, 2.03, 39.32], [-8.01, -2.4, 38.47], [-1.61, 2.03, 37.97], [-0.77, 0.55, 37.12], [-8.46, -0.92, 36.27], [-2.06, 0.56, 35.76], [-2.9, 2.03, 34.91], [-8.02, -2.4, 34.08], [-1.62, 2.03, 33.54], [-0.77, 0.55, 32.71], [-8.39, -0.92, 31.91], [-1.91, 0.55, 31.26], [-2.99, 2.03, 30.49], [-7.8, -2.4, 29.55]], "largest_force_eV_per_A": 0.073}, "run_times": ["structure search with the learned potential PET-MAD and D3 (156 atoms): 561 s on 16 vCPUs (AMD EPYC).", "r²SCAN+rVV10 potentials and edges of a bulk crystal in our DFT code, 2 runs (3 to 6 atoms): 4 to 9 s each on 16 vCPUs (AMD EPYC, Intel Xeon).", "HSE06 band edges of a bulk crystal in our DFT code, 2 runs (3 to 6 atoms): 5 to 12 s each on 16 vCPUs (AMD EPYC, Intel Xeon).", "r²SCAN+rVV10 relaxation of a slab in our DFT code, 3 runs (60 to 156 atoms): 19 to 326 s each on 16 vCPUs (AMD EPYC, Intel Xeon).", "r²SCAN+rVV10 single point of a slab in our DFT code, 3 runs (60 to 156 atoms): 31 to 273 s each on 16 vCPUs (AMD EPYC)."]}